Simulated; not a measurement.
{"formula": "ScCo6Si4", "space_group": "P-6m2", "property": "magnetic ground state among collinear orders", "method": {"name": "r²SCAN", "program": "dft", "known_error": "On metals of V to Ni other than oxides and halides in our tests, it told rightly whether a magnet has a net moment or is an antiferromagnet in 82 of 96, made strong magnets' net moments 14% too large on average, and gave moments to 13 of 22 that have no magnetic order. Its competing phases and elements may have used any of our builds. Put on one zero, their energies agreed within 0.13 meV per atom in nine of ten, but about one magnetic run in fifty ended in another state."}, "notes": ["The moments are spins alone, and a site's is that within a sphere whose radius is about 0.4 of its atom's shortest bond.", "A label such as Co1 counts that element's sites, in the structure's order.", "Moments that are too large can reverse the polarisation's sign, as they do in iron.", "In our tests r²SCAN made most magnetic metals' net moments too large, a few by over half. A weak moment can be several times too large, and even a large one may not be real."], "caution": "Some of these results are doubtful; see the notes after them.", "structure": {"cell": {"a": 6.505, "c": 3.519}, "sites": [["Sc", "1a", 0, 0, 0], ["Co", "3j", 0.5345, 0.4655, 0], ["Co", "3k", 0.2036, 0.7964, 0.5], ["Si", "1c", "1/3", "2/3", 0], ["Si", "3k", 0.8034, 0.1966, 0.5]], "relaxed_in": "r²SCAN", "starting_structure": "a guess, made by putting other elements into another crystal's structure, and relaxing or resizing it with learned potentials"}, "values": {"magnetic_order": "ferrimagnetic", "kind_of_order_is_decided_in_this_method": true, "net_moment_μB_per_formula_unit": 0.26, "magnetisation_T": 0.023, "site_moments_μB": {"Co1": [0.12, 0.09], "Co2": {"from": -0.8, "to": 0.78}}, "spin_polarisation_at_fermi_level_percent": -1, "list_of_orders": [{"order": "the ground state's order (spins opposed in all of the Co2–Co2 pairs at 3.51 Å and 2/3 at 3.96 Å)", "energy_meV_per_magnetic_atom": -7.4}, {"order": "spins opposed in none of the Co2–Co2 pairs at 3.51 Å and 2/3 at 3.96 Å (0.4 μB on Co)", "energy_meV_per_magnetic_atom": -2.6}, {"order": "parallel spins (0.2 μB on Co)", "energy_meV_per_magnetic_atom": 0}, {"order": "spins opposed in all of the Co2–Co2 pairs at 3.51 Å and none at 3.96 Å (0.4 μB on Co)", "energy_meV_per_magnetic_atom": 1.1}]}, "ground_state": {"method": "r²SCAN", "program": "dft", "energy_above_hull_meV_per_atom": 0}, "notes_on_the_results": {"notes": ["By their coarse meshes of k-points, the list's energies can be several meV off.", "The polarisation is averaged over about 0.1 eV, and is negative since it favours the minority spin.", "Spins are parallel out to 2.53 Å, and opposed in all of the Co2–Co2 pairs at 3.52 Å and in 2/3 at 3.97 Å.", "This is the lowest state found from eight collinear starts. The list's distances and energies, per magnetic atom, are from rougher runs with fewer k-points, on the structure relaxed from parallel spins. With the two compared states relaxed and with the full k-points, this state lies 9.9 meV per magnetic atom below parallel spins. The list leaves out the state without moments, which lies at +3.5. The atoms that count as magnetic here are half of the Co."]}}